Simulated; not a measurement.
{"series": "Diffusion of N along the Σ3 (112)[1-10] symmetric tilt boundary of metals", "what_changes": "the host", "about": "These values are gathered from the members' own records, and the series may have further members that aren't given here. A pair of members is compared in the methods that have both. The methods disagree on it if two put it in opposite orders, each by more than any stated margin, and it's otherwise too close to tell if one is within that margin. Signs are counted likewise. A percentage is null where the mean size is within the margin. Agreement between methods doesn't show that they're right.", "quantities": [{"quantity": "activation energy in the easiest direction, in eV", "methods_and_checks": [{"for": ["Al (fcc)", "Cu (fcc)", "Mo (bcc)", "Rh (fcc)", "Ta (bcc)", "W (bcc)", "Ir (fcc)"], "about": "r²SCAN forms and saddles in the DFT code, from a learned potential's search, with the other methods as single points on those structures, scaled to their own lattices. They're at 0 K, with one defect in a small periodic cell. Each activation energy counts from the lowest state in its own cell, so a boundary that binds the mover can have a higher one than the crystal and still carry more. H, B, C, N and O were made to travel only as interstitials. This sort missed its lab check, of activation energies in metals. Differences between guests in one metal were off by 0.41 eV, or 148% of their measured size. Differences between metals' self-diffusion were off by 0.50 eV, or 54% of their measured size. Most guests' measurements are of the triple product, which includes segregation, and were compared with the route's top over the guest in the perfect crystal. The median of three of our higher-energy boundaries stood for a polycrystal. Each was taken in its easiest direction, though a real polycrystal needs the harder ones too."}, {"for": ["Co (fcc)"], "about": "Each activation energy counts from the lowest state in its own cell, so a boundary that binds the mover can have a higher one than the crystal and still carry more. H, B, C, N and O were made to travel only as interstitials. This sort missed its lab check, of activation energies in metals. Differences between guests in one metal were off by 0.41 eV, or 148% of their measured size. Differences between metals' self-diffusion were off by 0.50 eV, or 54% of their measured size. Most guests' measurements are of the triple product, which includes segregation, and were compared with the route's top over the guest in the perfect crystal. The median of three of our higher-energy boundaries stood for a polycrystal. Each was taken in its easiest direction, though a real polycrystal needs the harder ones too."}], "members": [{"member": "Al (fcc)", "r²SCAN": 0.98, "PBEsol": 0.89, "RPBE": 0.79}, {"member": "Co (fcc)"}, {"member": "Cu (fcc)", "r²SCAN": 0.34, "PBEsol": 0.34, "RPBE": 0.32}, {"member": "Mo (bcc)", "r²SCAN": 1.66, "PBEsol": 1.68, "RPBE": 1.49}, {"member": "Rh (fcc)", "r²SCAN": 0.44, "PBEsol": 0.39, "RPBE": 0.39}, {"member": "Ta (bcc)", "r²SCAN": 1.99, "PBEsol": 2.04, "RPBE": 1.82}, {"member": "W (bcc)", "r²SCAN": 1.93, "PBEsol": 1.9, "RPBE": 1.71}, {"member": "Ir (fcc)", "r²SCAN": 0.78, "PBEsol": 0.62, "RPBE": 0.66}]}, {"quantity": "segregation energy of the lowest state, in eV (negative where it's bound)", "methods_and_checks": [{"for": ["Al (fcc)", "Cu (fcc)", "Mo (bcc)", "Rh (fcc)", "Ta (bcc)", "W (bcc)", "Ir (fcc)"], "about": "r²SCAN forms and saddles in the DFT code, from a learned potential's search, with the other methods as single points on those structures, scaled to their own lattices. They're at 0 K, with one defect in a small periodic cell. Each activation energy counts from the lowest state in its own cell, so a boundary that binds the mover can have a higher one than the crystal and still carry more. H, B, C, N and O were made to travel only as interstitials. This sort missed its lab check, of activation energies in metals. Differences between guests in one metal were off by 0.41 eV, or 148% of their measured size. Differences between metals' self-diffusion were off by 0.50 eV, or 54% of their measured size. Most guests' measurements are of the triple product, which includes segregation, and were compared with the route's top over the guest in the perfect crystal. The median of three of our higher-energy boundaries stood for a polycrystal. Each was taken in its easiest direction, though a real polycrystal needs the harder ones too."}, {"for": ["Co (fcc)"], "about": "Each activation energy counts from the lowest state in its own cell, so a boundary that binds the mover can have a higher one than the crystal and still carry more. H, B, C, N and O were made to travel only as interstitials. This sort missed its lab check, of activation energies in metals. Differences between guests in one metal were off by 0.41 eV, or 148% of their measured size. Differences between metals' self-diffusion were off by 0.50 eV, or 54% of their measured size. Most guests' measurements are of the triple product, which includes segregation, and were compared with the route's top over the guest in the perfect crystal. The median of three of our higher-energy boundaries stood for a polycrystal. Each was taken in its easiest direction, though a real polycrystal needs the harder ones too."}], "members": [{"member": "Al (fcc)", "r²SCAN": -0.6, "PBEsol": -0.44, "RPBE": -0.34}, {"member": "Co (fcc)"}, {"member": "Cu (fcc)", "r²SCAN": -0.39, "PBEsol": -0.39, "RPBE": -0.29}, {"member": "Mo (bcc)", "r²SCAN": -1.46, "PBEsol": -1.44, "RPBE": -1.34}, {"member": "Rh (fcc)", "r²SCAN": -0.78, "PBEsol": -0.74, "RPBE": -0.65}, {"member": "Ta (bcc)", "r²SCAN": -0.39, "PBEsol": -0.42, "RPBE": -0.38}, {"member": "W (bcc)", "r²SCAN": -1.84, "PBEsol": -1.81, "RPBE": -1.68}, {"member": "Ir (fcc)", "r²SCAN": -0.64, "PBEsol": -0.83, "RPBE": -0.59}]}, {"quantity": "activation energy in the easiest direction less the perfect crystal's, in eV", "methods_and_checks": [{"for": ["Al (fcc)", "Cu (fcc)", "Mo (bcc)", "Rh (fcc)", "Ta (bcc)", "W (bcc)", "Ir (fcc)"], "about": "r²SCAN forms and saddles in the DFT code, from a learned potential's search, with the other methods as single points on those structures, scaled to their own lattices. They're at 0 K, with one defect in a small periodic cell. Each activation energy counts from the lowest state in its own cell, so a boundary that binds the mover can have a higher one than the crystal and still carry more. H, B, C, N and O were made to travel only as interstitials. This sort missed its lab check, of activation energies in metals. Differences between guests in one metal were off by 0.41 eV, or 148% of their measured size. Differences between metals' self-diffusion were off by 0.50 eV, or 54% of their measured size. Most guests' measurements are of the triple product, which includes segregation, and were compared with the route's top over the guest in the perfect crystal. The median of three of our higher-energy boundaries stood for a polycrystal. Each was taken in its easiest direction, though a real polycrystal needs the harder ones too."}, {"for": ["Co (fcc)"], "about": "Each activation energy counts from the lowest state in its own cell, so a boundary that binds the mover can have a higher one than the crystal and still carry more. H, B, C, N and O were made to travel only as interstitials. This sort missed its lab check, of activation energies in metals. Differences between guests in one metal were off by 0.41 eV, or 148% of their measured size. Differences between metals' self-diffusion were off by 0.50 eV, or 54% of their measured size. Most guests' measurements are of the triple product, which includes segregation, and were compared with the route's top over the guest in the perfect crystal. The median of three of our higher-energy boundaries stood for a polycrystal. Each was taken in its easiest direction, though a real polycrystal needs the harder ones too."}], "members": [{"member": "Al (fcc)", "r²SCAN": -0.08, "PBEsol": -0.01, "RPBE": -0.12}, {"member": "Co (fcc)"}, {"member": "Cu (fcc)", "r²SCAN": -0.74, "PBEsol": -0.74, "RPBE": -0.54}, {"member": "Mo (bcc)", "r²SCAN": 0.87, "PBEsol": 0.88, "RPBE": 0.8}, {"member": "Rh (fcc)", "r²SCAN": -0.79, "PBEsol": -1.0, "RPBE": -0.74}, {"member": "Ta (bcc)", "r²SCAN": 0.44, "PBEsol": 0.49, "RPBE": 0.43}, {"member": "W (bcc)", "r²SCAN": 1.11, "PBEsol": 1.14, "RPBE": 1.03}, {"member": "Ir (fcc)", "r²SCAN": -1.49, "PBEsol": -1.49, "RPBE": -1.35}]}, {"quantity": "activation energy of that mover's dilute flux in the easiest direction less the perfect crystal's, in eV (with the segregation energy counted)", "methods_and_checks": [{"for": ["Al (fcc)", "Cu (fcc)", "Mo (bcc)", "Rh (fcc)", "Ta (bcc)", "W (bcc)", "Ir (fcc)"], "about": "r²SCAN forms and saddles in the DFT code, from a learned potential's search, with the other methods as single points on those structures, scaled to their own lattices. They're at 0 K, with one defect in a small periodic cell. Each activation energy counts from the lowest state in its own cell, so a boundary that binds the mover can have a higher one than the crystal and still carry more. H, B, C, N and O were made to travel only as interstitials. This sort missed its lab check, of activation energies in metals. Differences between guests in one metal were off by 0.41 eV, or 148% of their measured size. Differences between metals' self-diffusion were off by 0.50 eV, or 54% of their measured size. Most guests' measurements are of the triple product, which includes segregation, and were compared with the route's top over the guest in the perfect crystal. The median of three of our higher-energy boundaries stood for a polycrystal. Each was taken in its easiest direction, though a real polycrystal needs the harder ones too."}, {"for": ["Co (fcc)"], "about": "Each activation energy counts from the lowest state in its own cell, so a boundary that binds the mover can have a higher one than the crystal and still carry more. H, B, C, N and O were made to travel only as interstitials. This sort missed its lab check, of activation energies in metals. Differences between guests in one metal were off by 0.41 eV, or 148% of their measured size. Differences between metals' self-diffusion were off by 0.50 eV, or 54% of their measured size. Most guests' measurements are of the triple product, which includes segregation, and were compared with the route's top over the guest in the perfect crystal. The median of three of our higher-energy boundaries stood for a polycrystal. Each was taken in its easiest direction, though a real polycrystal needs the harder ones too."}], "members": [{"member": "Al (fcc)", "r²SCAN": -0.68, "PBEsol": -0.44, "RPBE": -0.46}, {"member": "Co (fcc)"}, {"member": "Cu (fcc)", "r²SCAN": -1.12, "PBEsol": -1.12, "RPBE": -0.83}, {"member": "Mo (bcc)", "r²SCAN": -0.59, "PBEsol": -0.56, "RPBE": -0.54}, {"member": "Rh (fcc)", "r²SCAN": -1.58, "PBEsol": -1.74, "RPBE": -1.39}, {"member": "Ta (bcc)", "r²SCAN": 0.06, "PBEsol": 0.07, "RPBE": 0.05}, {"member": "W (bcc)", "r²SCAN": -0.73, "PBEsol": -0.67, "RPBE": -0.65}, {"member": "Ir (fcc)", "r²SCAN": -2.13, "PBEsol": -2.32, "RPBE": -1.94}]}]}